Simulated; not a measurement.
{"material": "I4/mmm TiAl₃(101) on R3m InSe(0001)", "family": "metals on semiconductors and insulators", "design": {"substrate": "InSe R3m", "film": "TiAl3", "fit": 1}, "method": "One abrupt interface between two stoichiometric slabs in vacuum, at 0 K, with the film strained to the substrate. Each crystal was relaxed beforehand in r²SCAN+rVV10 in VASP. The learned potential PET-MAD ranked its faces and endings, and with D3 chose the arrangement, and but for a ferromagnet set the film's thinning and inner displacements and each slab's far face, which DFT holds as they are. r²SCAN+rVV10 in our DFT code (PAW, 480 eV, dipole correction) relaxed up to 6 Å on each side of the interface, and the same atoms of each slab alone, for up to three pairs of endings. The values are those of the pair with the highest work of separation less what its two cuts cost in the potential. Band edges are those of the unstrained bulk crystals in HSE06, plus any spin–orbit shift from r²SCAN in VASP, lined up by the atoms' potentials in each slab's middle, and followed to the interface along any field there.", "check_against_measurements": {"summary": "The barriers were compared with published measurements on 249 pairs, whatever face was measured and with a pair's two barriers related by its measured gap, and were 0.45 eV off for electrons and 0.53 for holes (root mean square), with the largest misses on wide gaps. Their differences between two substrates under one metal beat predicting none, though for electrons only narrowly without the gaps of over 5 eV, but those between two metals on one substrate didn't: they were 0.44 eV off against 0.38, though 70% of those measured at 0.2 eV or more had the right sign. The works were compared with those of 62 pairs, mostly from liquid drops on ceramics or glass and then raised by 28% (the median by which the solid metals' calculated surface energies exceed their liquids' measured surface tensions), and were 0.76 J/m² too high on average, most of all on nitrides, SiC and diamond, and their differences were worse than predicting none (1.04 against 0.54 J/m²). The dipole is unchecked. Where two metals' barriers were calculated to differ by 0.65 eV or more, the measured difference was typically a third of that, so a ranking of metals is the calculation's, and may not hold in real contacts. The 25 electron barriers that were calculated at 0.6 eV or less, with 1.5 eV or more for holes, were 0.5 eV too low on average. About a fifth of the library was added after this comparison: most of its magnets, ordered alloys and semimetals, every crystal of over 24 atoms, and those with Pr, Nd or a noble gas. Eleven electron barriers with those metals, seven of them Cr's, were then 0.77 eV off, or 0.43 without Cr on BN, which was 2.2 eV too low. Three more were stopped unfinished.", "properties": {"electron barrier": {"bar": "missed, with an error in a change of substrate of 0.63 eV, against a bar of 0.40 and 1.31 for predicting no change", "least_change_taken_as_resolved": "0.65 eV"}, "hole barrier": {"bar": "missed, with an error in a change of substrate of 0.80 eV, against a bar of 0.40 and 1.71 for predicting no change", "least_change_taken_as_resolved": "0.8 eV"}}, "failed": {"a barrier's change between two metals on one substrate": "an error of 0.44 eV, against a bar of 0.40 and 0.38 for predicting no change", "work of separation": "an error in a change of 1.04 J/m², against a bar of 0.45 and 0.54 for predicting no change"}}, "known_limit": "Against measurements of liquid metals on crystals with a gap, this method's works of separation did worse than predicting no change. They are those of ideal, clean faces, and can be many times the measured ones, above all on diamond, SiC and nitrides. Where a line on other endings gives only their values, their warnings weren't printed. Such an ending may have a field, charge in its bands, next to no gap or rearranged atoms, as about half of those in a test of junctions did. Our DFT code often warns that a k-mesh, which is shifted off Γ, lacks the crystal's symmetry. For 107 bulk crystals with that warning, the HSE06 gaps were within 0.1 eV of VASP's. Its effect on the slabs is untested.", "warnings": ["Nothing tests whether the two crystals would react, or whether this interface could be grown. Other faces, endings or oxygen contents can give very different values."], "caution": "Some of these results are doubtful; see the notes after them.", "substrate": {"formula": "InSe", "space_group": "R3m", "lattice_lengths_A": [4.022, 4.022, 25.297], "face": "(0001)", "cells_in_the_ending": 1, "outer_planes_before_relaxing": "Se, In at 1.3 Å", "hse06_gap_eV": 1.12, "spin_orbit_coupling_included": true, "bare_ionisation_energy_eV": 5.68, "bare_electron_affinity_eV": 4.55}, "film": {"formula": "TiAl3", "space_group": "I4/mmm", "lattice_lengths_A": [3.816, 3.816, 8.548], "face": "(101)", "cells_in_the_ending": 1, "outer_planes_before_relaxing": "Al, Ti at 0.9 Å, Al at 1.7 Å, Al at 2.6 Å", "bare_work_function_eV": 4.44}, "fit": "7 cells of TiAl₃(101) on 9 of InSe(0001), with [1-5-1] along [41-50], in 126.1 Å² and 220 atoms; the film is strained by +2.4% and −1.5% in the plane and +0.3% along its normal", "values": {"electron_barrier_eV": 0.61, "hole_barrier_eV": 0.52, "work_of_separation_J_per_m2": 1.19, "shortest_distance_across_A": 2.39, "interface_dipole_eV": -0.71}, "standard_errors": {}, "definitions": {"electron_barrier_eV": "The substrate's conduction edge less the Fermi level.", "hole_barrier_eV": "The Fermi level less the substrate's valence edge.", "work_of_separation_J_per_m2": "The energy to part the interface into two relaxed slabs, with the film still strained.", "shortest_distance_across_A": "The shortest distance between an atom of the substrate and one of the film.", "interface_dipole_eV": "How far joining raises the film's levels against the substrate's, from where a common vacuum level puts them."}, "search": ["the learned potential PET-MAD, with D3's dispersion, relaxed 32 placings of 2 pairs of endings, and has a work of separation of 1.21 J/m² for this one", "InSe ends, before relaxing and in one cell of its face, in Se, In at 1.3 Å", "TiAl₃ ends, before relaxing and in one cell of its face, in Al, Ti at 0.9 Å, Al at 1.7 Å, Al at 2.6 Å"], "other_endings": ["in the same DFT with TiAl₃ ending in Al, Al at 0.9 Å, Ti at 1.7 Å, Al at 2.6 Å, which ranks 0.60 J/m² behind: electron barrier 0.12 eV, hole barrier 1.00 eV, dipole −0.62 eV and work of separation 0.58 J/m²"], "bonding": "shortest distance across 2.39 Å (Al–Se, the film's atom first); contacts within 1.17 times their covalent radii and 0.7 Å of both atoms' shortest: Al–Se 7.1 per nm² at 2.39–2.55 Å, Ti–Se 7.1 per nm² at 2.53–2.75 Å, Ti–In 0.8 per nm² at 2.99 Å, Al–In 0.8 per nm² at 3.04 Å", "structure": {"cell_A": [[-2.011, 10.449, 0.0], [-12.066, 0.0, 0.0], [0.0, 0.0, 50.4]], "symbols": "Se In In Se Se In In Se Se In In Se Se In In Se Se In In Se Se In In Se Se In In Se Se In In Se Se In In Se Se In In Se Se In In Se Se In In Se Se In In Se Se In In Se Se In In Se Se In In Se Se In In Se Se In In Se Se In In Se Se In In Se Se In In Se Se In In Se Se In In Se Se In In Se Se In In Se Se In In Se Se In In Se Al Al Ti Al Al Al Ti Al Al Al Ti Al Al Al Ti Al Al Al Ti Al Al Al Ti Al Al Al Ti Al Al Al Ti Al Al Al Ti Al Al Al Ti Al Al Al Ti Al Al Al Ti Al Al Al Ti Al Al Al Ti Al Al Al Ti Al Al Al Ti Al Al Al Ti Al Al Al Ti Al Al Al Ti Al Al Al Ti Al Al Al Ti Al Al Al Ti Al Al Al Ti Al Al Al Ti Al Al Al Ti Al Al Al Ti Al Al Al Ti Al Al Al Ti Al", "substrate_atoms": 108, "positions_from_the_learned_potential_A": [[-6.03, 3.49, 6.69], [-8.04, 2.33, 7.96], [-8.04, 2.32, 10.76], [-4.02, 0.0, 12.03], [-8.04, 2.32, 15.13], [-6.03, 1.16, 16.4], [-6.03, 1.16, 19.19], [-8.04, 2.32, 20.46], [-6.03, 1.16, 23.57], [-8.02, 0.01, 24.78], [-9.85, 3.78, 27.57], [-7.01, 1.53, 30.05], [-8.04, 6.97, 6.69], [-10.05, 5.81, 7.96], [-10.06, 5.81, 10.76], [-6.03, 3.48, 12.03], [-10.06, 5.81, 15.13], [-8.04, 4.64, 16.4], [-8.04, 4.64, 19.19], [-10.06, 5.81, 20.46], [-8.04, 4.64, 23.57], [-10.06, 3.54, 24.78], [-11.85, 7.26, 27.56], [-7.64, 4.69, 28.82], [-8.04, 0.01, 6.69], [-12.06, 9.29, 7.96], [-12.07, 9.29, 10.76], [-8.04, 6.97, 12.03], [-12.07, 9.29, 15.13], [-10.06, 8.13, 16.4], [-10.06, 8.13, 19.19], [-12.07, 9.29, 20.46], [-10.06, 8.13, 23.57], [-12.09, 6.95, 24.77], [-2.86, 9.87, 27.45], [-9.69, 8.55, 28.48], [-2.01, 3.49, 6.69], [-4.02, 2.33, 7.96], [-4.02, 2.32, 10.76], [-0.0, 0.0, 12.03], [-4.02, 2.32, 15.13], [-2.01, 1.16, 16.4], [-2.01, 1.16, 19.19], [-4.02, 2.32, 20.46], [-2.01, 1.16, 23.57], [-5.99, 10.42, 24.82], [-5.5, 3.17, 27.61], [-1.78, 1.24, 29.18], [-4.02, 6.97, 6.69], [-6.03, 5.81, 7.96], [-6.03, 5.81, 10.76], [-2.01, 3.48, 12.03], [-6.03, 5.81, 15.13], [-4.02, 4.64, 16.4], [-4.02, 4.64, 19.19], [-6.03, 5.81, 20.46], [-4.02, 4.64, 23.57], [-6.02, 3.5, 24.84], [-7.54, 7.14, 27.52], [-4.52, 6.34, 29.76], [-4.02, 0.01, 6.69], [-8.04, 9.29, 7.96], [-8.04, 9.29, 10.76], [-4.02, 6.97, 12.03], [-8.04, 9.29, 15.13], [-6.03, 8.13, 16.4], [-6.03, 8.13, 19.19], [-8.04, 9.29, 20.46], [-6.03, 8.13, 23.57], [-8.06, 6.95, 24.8], [-7.71, 0.65, 27.46], [-6.77, 9.23, 29.87], [-10.05, 3.49, 6.69], [-12.06, 2.33, 7.96], [-12.07, 2.32, 10.76], [-8.04, 0.0, 12.03], [-12.07, 2.32, 15.13], [-10.06, 1.16, 16.4], [-10.06, 1.16, 19.19], [-12.07, 2.32, 20.46], [-10.06, 1.16, 23.57], [-0.02, 0.01, 24.83], [-2.82, 3.84, 28.72], [-10.2, 1.34, 28.41], [-12.06, 6.97, 6.69], [-2.01, 5.81, 7.96], [-2.01, 5.81, 10.76], [-10.06, 3.48, 12.03], [-2.01, 5.81, 15.13], [-12.07, 4.64, 16.4], [-12.07, 4.64, 19.19], [-2.01, 5.81, 20.46], [-12.07, 4.64, 23.57], [-2.06, 3.48, 25.19], [-4.78, 7.76, 27.37], [-11.21, 5.33, 29.28], [-12.06, 0.01, 6.69], [-4.02, 9.29, 7.96], [-4.02, 9.29, 10.76], [-12.07, 6.97, 12.03], [-4.02, 9.29, 15.13], [-2.01, 8.13, 16.4], [-2.01, 8.13, 19.19], [-4.02, 9.29, 20.46], [-2.01, 8.13, 23.57], [-4.01, 6.89, 24.84], [-4.31, 0.45, 27.67], [-13.38, 8.6, 29.28], [-2.34, 5.37, 43.71], [-11.91, 4.95, 42.98], [-11.59, 7.63, 42.13], [-1.69, 5.9, 41.21], [-11.05, 5.65, 40.36], [-1.17, 3.9, 39.5], [-12.83, 6.64, 38.64], [-2.95, 4.9, 37.76], [-12.3, 4.65, 36.89], [-11.9, 7.37, 36.04], [-2.02, 5.65, 35.16], [-11.38, 5.37, 34.28], [-1.53, 3.67, 33.43], [-13.12, 6.38, 32.55], [-12.7, 9.15, 31.73], [-12.8, 4.34, 30.85], [-9.53, 6.87, 43.71], [-7.02, 6.44, 42.98], [-6.7, 9.12, 42.13], [-8.87, 7.39, 41.21], [-6.17, 7.14, 40.36], [-8.35, 5.39, 39.5], [-7.95, 8.13, 38.64], [-10.13, 6.39, 37.76], [-7.42, 6.15, 36.89], [-7.02, 8.87, 36.04], [-9.2, 7.12, 35.16], [-6.5, 6.88, 34.28], [-8.71, 5.11, 33.44], [-8.26, 7.92, 32.6], [-5.78, 0.18, 31.77], [-7.78, 5.95, 30.98], [-12.11, 2.39, 43.71], [-9.61, 1.97, 42.98], [-9.29, 4.65, 42.13], [-11.46, 2.92, 41.21], [-8.75, 2.66, 40.36], [-10.94, 0.91, 39.5], [-10.54, 3.65, 38.64], [-0.65, 1.91, 37.76], [-10.0, 1.67, 36.89], [-9.6, 4.39, 36.03], [-11.79, 2.66, 35.14], [-9.09, 2.42, 34.27], [-11.26, 0.68, 33.44], [-10.85, 3.44, 32.46], [-10.46, 6.15, 31.69], [-10.33, 1.42, 30.84], [-7.23, 3.88, 43.71], [-4.72, 3.46, 42.98], [-4.4, 6.14, 42.13], [-6.57, 4.41, 41.21], [-3.87, 4.16, 40.36], [-6.06, 2.41, 39.5], [-5.65, 5.15, 38.64], [-7.83, 3.4, 37.76], [-5.12, 3.16, 36.89], [-4.72, 5.9, 36.04], [-6.91, 4.16, 35.16], [-4.21, 3.94, 34.3], [-6.36, 2.19, 33.46], [-5.97, 4.87, 32.54], [-5.56, 7.69, 31.67], [-5.2, 2.98, 30.78], [-11.82, 9.85, 43.71], [-9.32, 9.43, 42.98], [-6.99, 1.66, 42.13], [-11.17, 10.38, 41.21], [-8.47, 10.13, 40.36], [-10.65, 8.38, 39.5], [-8.24, 0.67, 38.64], [-12.43, 9.37, 37.76], [-9.72, 9.13, 36.89], [-7.31, 1.42, 36.03], [-11.5, 10.12, 35.15], [-8.81, 9.9, 34.31], [-10.99, 8.09, 33.48], [-8.53, 0.43, 32.52], [-8.08, 3.19, 31.65], [-10.04, 8.82, 30.93], [-4.93, 0.9, 43.71], [-2.43, 0.47, 42.98], [-2.11, 3.15, 42.13], [-4.27, 1.42, 41.21], [-1.57, 1.17, 40.36], [-5.77, 9.87, 39.5], [-3.35, 2.16, 38.64], [-5.54, 0.42, 37.76], [-2.82, 0.17, 36.89], [-2.42, 2.91, 36.03], [-4.6, 1.17, 35.17], [-1.89, 0.93, 34.3], [-6.07, 9.61, 33.5], [-3.65, 1.95, 32.6], [-3.29, 4.75, 31.62], [-3.05, 0.03, 31.01], [-4.64, 8.36, 43.71], [-2.14, 7.94, 42.98], [-11.87, 0.17, 42.13], [-3.99, 8.89, 41.21], [-13.35, 8.64, 40.36], [-3.47, 6.88, 39.5], [-3.07, 9.62, 38.64], [-5.25, 7.88, 37.76], [-2.54, 7.64, 36.89], [-2.13, 10.37, 36.03], [-4.3, 8.62, 35.17], [-13.67, 8.38, 34.3], [-3.8, 6.65, 33.44], [-3.34, 9.39, 32.58], [-0.95, 1.69, 31.7], [-2.76, 7.46, 30.94]], "relaxed_positions_A": [[-6.03, 3.49, 6.69], [-8.04, 2.33, 7.96], [-8.04, 2.32, 10.76], [-4.02, 0.0, 12.03], [-8.04, 2.32, 15.13], [-6.03, 1.16, 16.4], [-6.03, 1.16, 19.19], [-8.04, 2.32, 20.46], [-6.03, 1.16, 23.57], [-8.03, 0.01, 24.76], [-9.81, 3.81, 27.56], [-6.98, 1.6, 30.05], [-8.04, 6.97, 6.69], [-10.05, 5.81, 7.96], [-10.06, 5.81, 10.76], [-6.03, 3.48, 12.03], [-10.06, 5.81, 15.13], [-8.04, 4.64, 16.4], [-8.04, 4.64, 19.19], [-10.06, 5.81, 20.46], [-8.04, 4.64, 23.57], [-10.07, 3.53, 24.77], [-11.87, 7.22, 27.56], [-7.56, 4.77, 28.76], [-8.04, 0.01, 6.69], [-12.06, 9.29, 7.96], [-12.07, 9.29, 10.76], [-8.04, 6.97, 12.03], [-12.07, 9.29, 15.13], [-10.06, 8.13, 16.4], [-10.06, 8.13, 19.19], [-12.07, 9.29, 20.46], [-10.06, 8.13, 23.57], [-12.09, 6.95, 24.75], [-2.79, 9.91, 27.49], [-9.68, 8.54, 28.45], [-2.01, 3.49, 6.69], [-4.02, 2.33, 7.96], [-4.02, 2.32, 10.76], [0.0, 0.0, 12.03], [-4.02, 2.32, 15.13], [-2.01, 1.16, 16.4], [-2.01, 1.16, 19.19], [-4.02, 2.32, 20.46], [-2.01, 1.16, 23.57], [-6.0, 10.43, 24.77], [-5.46, 3.05, 27.58], [-1.71, 1.28, 29.26], [-4.02, 6.97, 6.69], [-6.03, 5.81, 7.96], [-6.03, 5.81, 10.76], [-2.01, 3.48, 12.03], [-6.03, 5.81, 15.13], [-4.02, 4.64, 16.4], [-4.02, 4.64, 19.19], [-6.03, 5.81, 20.46], [-4.02, 4.64, 23.57], [-6.02, 3.5, 24.83], [-7.49, 7.14, 27.42], [-4.53, 6.36, 29.78], [-4.02, 0.01, 6.69], [-8.04, 9.29, 7.96], [-8.04, 9.29, 10.76], [-4.02, 6.97, 12.03], [-8.04, 9.29, 15.13], [-6.03, 8.13, 16.4], [-6.03, 8.13, 19.19], [-8.04, 9.29, 20.46], [-6.03, 8.13, 23.57], [-8.08, 6.95, 24.76], [-7.67, 0.65, 27.45], [-6.76, 9.26, 29.88], [-10.05, 3.49, 6.69], [-12.06, 2.33, 7.96], [-12.07, 2.32, 10.76], [-8.04, 0.0, 12.03], [-12.07, 2.32, 15.13], [-10.06, 1.16, 16.4], [-10.06, 1.16, 19.19], [-12.07, 2.32, 20.46], [-10.06, 1.16, 23.57], [-0.02, 0.01, 24.84], [-2.91, 3.86, 28.84], [-10.14, 1.35, 28.43], [-12.06, 6.97, 6.69], [-2.01, 5.81, 7.96], [-2.01, 5.81, 10.76], [-10.06, 3.48, 12.03], [-2.01, 5.81, 15.13], [-12.07, 4.64, 16.4], [-12.07, 4.64, 19.19], [-2.01, 5.81, 20.46], [-12.07, 4.64, 23.57], [-2.04, 3.49, 25.23], [-4.75, 7.82, 27.4], [-11.19, 5.33, 29.32], [-12.06, 0.01, 6.69], [-4.02, 9.29, 7.96], [-4.02, 9.29, 10.76], [-12.07, 6.97, 12.03], [-4.02, 9.29, 15.13], [-2.01, 8.13, 16.4], [-2.01, 8.13, 19.19], [-4.02, 9.29, 20.46], [-2.01, 8.13, 23.57], [-4.01, 6.88, 24.86], [-4.2, 0.36, 27.62], [-13.35, 8.59, 29.34], [-2.32, 5.37, 43.78], [-11.88, 4.95, 43.05], [-11.56, 7.63, 42.21], [-1.67, 5.9, 41.28], [-11.03, 5.65, 40.44], [-1.15, 3.9, 39.57], [-12.81, 6.64, 38.71], [-2.93, 4.89, 37.84], [-12.28, 4.65, 36.96], [-11.87, 7.37, 36.1], [-2.0, 5.64, 35.21], [-11.37, 5.37, 34.35], [-1.53, 3.65, 33.45], [-13.11, 6.37, 32.61], [-12.67, 9.15, 31.76], [-12.79, 4.36, 30.88], [-9.5, 6.87, 43.78], [-7.0, 6.44, 43.05], [-6.68, 9.12, 42.21], [-8.85, 7.39, 41.28], [-6.14, 7.14, 40.44], [-8.33, 5.39, 39.57], [-7.93, 8.13, 38.71], [-10.11, 6.39, 37.84], [-7.4, 6.14, 36.96], [-6.99, 8.87, 36.1], [-9.18, 7.12, 35.19], [-6.49, 6.89, 34.34], [-8.71, 5.08, 33.48], [-8.27, 7.92, 32.6], [-5.76, 0.2, 31.78], [-7.73, 5.92, 31.0], [-12.09, 2.39, 43.78], [-9.58, 1.96, 43.05], [-9.27, 4.64, 42.21], [-11.43, 2.91, 41.28], [-8.73, 2.66, 40.44], [-10.92, 0.91, 39.57], [-10.51, 3.65, 38.71], [-0.63, 1.91, 37.84], [-9.98, 1.67, 36.96], [-9.58, 4.39, 36.09], [-11.77, 2.65, 35.18], [-9.07, 2.4, 34.32], [-11.27, 0.65, 33.46], [-10.85, 3.42, 32.52], [-10.44, 6.15, 31.73], [-10.28, 1.44, 30.88], [-7.2, 3.88, 43.78], [-4.7, 3.46, 43.05], [-4.38, 6.14, 42.21], [-6.55, 4.41, 41.28], [-3.85, 4.16, 40.44], [-6.03, 2.4, 39.57], [-5.63, 5.14, 38.71], [-7.81, 3.4, 37.84], [-5.1, 3.16, 36.96], [-4.7, 5.9, 36.1], [-6.89, 4.16, 35.22], [-4.19, 3.94, 34.36], [-6.34, 2.18, 33.51], [-5.96, 4.88, 32.61], [-5.54, 7.71, 31.69], [-5.19, 3.0, 30.88], [-11.8, 9.85, 43.78], [-9.3, 9.43, 43.05], [-6.97, 1.66, 42.21], [-11.15, 10.38, 41.28], [-8.44, 10.13, 40.44], [-10.63, 8.38, 39.57], [-8.22, 0.67, 38.71], [-12.41, 9.37, 37.84], [-9.69, 9.13, 36.96], [-7.29, 1.42, 36.09], [-11.48, 10.11, 35.19], [-8.78, 9.89, 34.37], [-10.99, 8.08, 33.5], [-8.53, 0.41, 32.56], [-8.04, 3.17, 31.72], [-10.04, 8.82, 30.91], [-4.91, 0.89, 43.78], [-2.4, 0.47, 43.05], [-2.08, 3.15, 42.21], [-4.25, 1.42, 41.28], [-1.55, 1.17, 40.44], [-5.75, 9.87, 39.57], [-3.33, 2.16, 38.71], [-5.51, 0.42, 37.84], [-2.8, 0.17, 36.96], [-2.4, 2.91, 36.09], [-4.58, 1.17, 35.24], [-1.88, 0.92, 34.36], [-6.08, 9.61, 33.54], [-3.64, 1.93, 32.67], [-3.29, 4.78, 31.66], [-3.03, 0.02, 31.03], [-4.62, 8.36, 43.78], [-2.12, 7.93, 43.05], [-11.85, 0.17, 42.21], [-3.96, 8.88, 41.28], [-13.33, 8.63, 40.44], [-3.45, 6.88, 39.57], [-3.04, 9.62, 38.71], [-5.23, 7.88, 37.84], [-2.51, 7.64, 36.96], [-2.1, 10.37, 36.1], [-4.28, 8.63, 35.23], [-13.66, 8.36, 34.37], [-3.79, 6.65, 33.49], [-3.34, 9.38, 32.64], [-0.94, 1.67, 31.71], [-2.74, 7.45, 30.97]], "largest_force_eV_per_A": 0.043}, "notes_on_the_results": {"warnings": ["The interface has rearranged, moving an atom of Se in InSe by 2.0 Å. The work includes that, and another search could end elsewhere."]}, "run_times": ["structure search with the learned potential PET-MAD and D3 (220 atoms): 563 s on 16 vCPUs (AMD EPYC).", "r²SCAN+rVV10 potentials and edges of a bulk crystal in our DFT code (4 atoms): 8 s on 16 vCPUs (Intel Xeon).", "HSE06 band edges of a bulk crystal in our DFT code (4 atoms): 13 s on 16 vCPUs (AMD EPYC).", "r²SCAN+rVV10 relaxation of a slab in our DFT code, 5 runs (108 to 220 atoms): 98 to 1,506 s each on 16 vCPUs (AMD EPYC, Intel Xeon).", "r²SCAN+rVV10 single point of a slab in our DFT code, 2 runs (220 atoms): 424 to 425 s each on 60 vCPUs (AMD EPYC).", "r²SCAN+rVV10 single point of a slab in our DFT code, 3 runs (108 to 112 atoms): 89 to 290 s each on 16 vCPUs (AMD EPYC)."]}